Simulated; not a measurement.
{"material": "P-4m2 InGaSb₂(001) [zincblende (100)] on P4₂/mmc PtS(110)", "family": "junctions of semiconductors and insulators", "design": {"substrate": "PtS", "film": "InGaSb2", "fit": 1}, "method": "One abrupt interface between two stoichiometric slabs in vacuum, at 0 K, with the film strained to the substrate. Indices are on the axes of each space group's standard setting. Each crystal was relaxed beforehand in r²SCAN+rVV10 in VASP. The learned potential PET-MAD ranked its faces and endings, and with D3 chose the arrangement, and but for magnetic metals and some other magnets set the film's thinning and inner displacements and each slab's far face, which DFT holds as they are. r²SCAN+rVV10 in our DFT code (PAW, 480 eV, dipole correction) relaxed up to 6 Å on each side of the interface, and the same atoms of each slab alone, for up to three pairs of endings. The values are those of the pair with the highest work of separation less the cost of its two cuts, which is the potential's less what the bare slabs gain in DFT. Band edges are those of the unstrained bulk crystals in HSE06, plus any spin–orbit shift from r²SCAN in VASP, lined up by the atoms' potentials in each slab's middle, and followed to the interface along any field there.", "check_against_measurements": {"summary": "The valence offsets were compared with published measurements on 103 pairs, whatever face was measured, and the conduction offsets on 40, many of them derived from measured gaps. They were 0.91 and 0.93 eV off (root mean square). Half of the valence offsets were within 0.38 eV, but 19 missed by over 1 eV, and the worst by 3.9 eV. Sorted afterwards, those with a face that is said to be made neutral by a partly filled plane, or with a warning of a field, did no better than predicting no change, and those with a gap of over 6 eV were about 1.2 eV off. The work and the dipole are unchecked. About a fifth of the library was added after this comparison: most of its magnets, ordered alloys and semimetals, every crystal of over 24 atoms, and those with Pr, Nd or a noble gas.", "properties": {"valence offset": {"bar": "missed, with a mean error in a change of 0.92 eV, against a bar of 0.35 and 1.76 for predicting no change", "least_change_taken_as_resolved": "0.95 eV"}, "conduction offset": {"bar": "missed, with a mean error in a change of 0.70 eV, against a bar of 0.35 and 1.42 for predicting no change", "least_change_taken_as_resolved": "0.95 eV"}}}, "warnings": ["Under this face, InGaSb₂'s ordered cell has planes with unlike shares of In and Ga, where a random alloy's are alike. So its bare levels and the values belong to this ordering and ending, and needn't be the alloy's.", "InGaSb₂ is a small ordered cell, which stands for a crystal whose mixed atoms are usually disordered. Its gap and band edges may differ from a random one's by a few tenths of an eV.", "Nothing tests how far the two crystals would react in time, or whether this interface could be grown. Other faces, endings or oxygen contents can give very different values."], "caution": "Some of these results are doubtful; see the notes after them.", "substrate": {"formula": "PtS", "space_group": "P4_2/mmc", "lattice_lengths_A": [3.476, 3.476, 6.121], "face": "(110)", "cells_in_the_ending": 1, "outer_planes_before_relaxing": "Pt, S₂ at 1.2 Å, Pt₂ at 2.5 Å (the cut goes through a plane of Pt₂, and leaves it partly filled, with Pt)", "on_the_relaxed_bare_face": "each element's outermost atom lies at a depth of 0.0 Å for Pt and 0.0 Å for S", "hse06_gap_eV": 1.57, "r2scan_rvv10_gap_without_spin_orbit_coupling_eV": 0.8, "spin_orbit_coupling_included": true, "bare_ionisation_energy_eV": 6.25, "bare_electron_affinity_eV": 4.69}, "film": {"formula": "InGaSb2", "space_group": "P-4m2", "lattice_lengths_A": [4.445, 4.445, 6.388], "face": "(001)", "cells_in_the_ending": 2, "outer_planes_before_relaxing": "In, Sb₂ at 1.7 Å", "on_the_relaxed_bare_face": "each element's outermost atom lies at a depth of 0.0 Å for In, 0.3 Å for Sb and 1.8 Å for Ga", "note": "The lattice lengths are the unstrained crystal's, and the bare levels the strained film's.", "hse06_gap_eV": 0.11, "r2scan_rvv10_gap_without_spin_orbit_coupling_eV": 0.06, "spin_orbit_coupling_included": true, "bare_ionisation_energy_eV": 4.16, "bare_electron_affinity_eV": 4.05}, "fit": "6 cells of InGaSb₂(001) on 4 of PtS(110), with [1-10] along [001], in 120.4 Å² and 240 atoms; the film is strained by +4.3% and −2.6% in the plane and −0.7% along its normal", "values": {"valence_offset_eV": 0.76, "conduction_offset_eV": -0.69, "work_of_separation_J_per_m2": 1.57, "shortest_distance_across_A": 2.49, "interface_dipole_eV": -1.33, "alignment": "straddling (type I), with the lower conduction edge in InGaSb₂ and the higher valence edge in InGaSb₂"}, "standard_errors": {}, "definitions": {"valence_offset_eV": "The film's valence edge less the substrate's.", "conduction_offset_eV": "The film's conduction edge less the substrate's.", "work_of_separation_J_per_m2": "The energy to part the interface into two relaxed slabs, with the film still strained.", "shortest_distance_across_A": "The shortest distance between an atom of the substrate and one of the film.", "interface_dipole_eV": "How far joining raises the film's levels against the substrate's, from where a common vacuum level puts them."}, "search": ["the learned potential PET-MAD, with D3's dispersion, relaxed 32 placings of 2 pairs of endings, and has a work of separation of 1.54 J/m² for this one", "PtS ends, before relaxing and in one cell of its face, in Pt, S₂ at 1.2 Å, Pt₂ at 2.5 Å (the cut goes through a plane of Pt₂, and leaves it partly filled, with Pt)", "InGaSb₂(001) is made neutral by a partly filled outer plane, and ends, before relaxing and in 2 cells of its face, in In, Sb₂ at 1.7 Å", "InGaSb₂'s indices are on its ordered cell's axes, and its (001) is the (100) face of its parent zincblende"], "other_endings": ["in the same DFT with InGaSb₂ ending in Ga, Sb₂ at 1.5 Å, which ranks 0.11 J/m² behind: valence offset +0.68 eV, conduction offset −0.77 eV, dipole −1.16 eV and work of separation 1.41 J/m², with a bare ionisation energy of 4.41 eV for InGaSb₂ and Ga–S nearest across (its joined cell's furthest atom, of Ga, moved 1.50 Å; less sure, for a rearranged joined cell, a rearranged bare slab and the start of a reaction or of mixing)"], "bonding": "shortest distance across 2.49 Å (Ga–Pt, the film's atom first); contacts within 1.17 times their covalent radii and 0.7 Å of both atoms' shortest: Ga–Pt 0.8 per nm² at 2.49 Å, In–S 4.2 per nm² at 2.55–2.74 Å, Sb–Pt 5.8 per nm² at 2.56–2.70 Å, In–Pt 3.3 per nm² at 2.69–3.22 Å, Sb–S 0.8 per nm² at 2.73 Å", "structure": {"cell_A": [[0.0, 6.121, 0.0], [-19.666, 0.0, 0.0], [0.0, 0.0, 60.48]], "symbols": "Pt S S Pt Pt S S Pt Pt S S Pt Pt S S Pt Pt S S Pt Pt S S Pt Pt S S Pt Pt S S Pt Pt S S Pt Pt S S Pt Pt S S Pt Pt S S Pt Pt S S Pt Pt S S Pt Pt S S Pt Pt S S Pt Pt S S Pt Pt S S Pt Pt S S Pt Pt S S Pt Pt S S Pt Pt S S Pt Pt S S Pt Pt S S Pt Pt S S Pt Pt S S Pt Pt S S Pt Pt S S Pt Pt S S Pt Pt S S Pt Pt S S Pt Pt S S Pt Pt S S Pt Pt S S Pt Pt S S Pt Pt S S Pt In Sb Sb Ga Ga Sb Sb In In Sb Sb Ga Ga Sb Sb In In Sb Sb Ga Ga Sb Sb In In Sb Sb Ga Ga Sb Sb In In Sb Sb Ga Ga Sb Sb In In Sb Sb Ga Ga Sb Sb In In Sb Sb Ga Ga Sb Sb In In Sb Sb Ga Ga Sb Sb In In Sb Sb Ga Ga Sb Sb In In Sb Sb Ga Ga Sb Sb In In Sb Sb Ga Ga Sb Sb In In Sb Sb Ga Ga Sb Sb In", "substrate_atoms": 144, "positions_from_the_learned_potential_A": [[-11.45, 5.68, 7.8], [-14.95, 1.29, 7.87], [-14.57, 4.38, 7.88], [-13.61, 6.05, 9.24], [-11.0, 2.95, 9.13], [-12.33, 1.51, 10.41], [-12.24, 4.54, 10.43], [-11.04, 6.11, 11.61], [-13.5, 3.05, 11.65], [-14.75, 1.53, 12.86], [-14.75, 4.59, 12.86], [-13.52, 0.0, 14.09], [-11.06, 3.06, 14.09], [-12.29, 1.53, 15.32], [-12.29, 4.59, 15.32], [-11.06, 0.0, 16.55], [-13.52, 3.06, 16.55], [-14.75, 1.53, 17.77], [-14.75, 4.59, 17.77], [-13.52, 0.0, 19.0], [-11.06, 3.06, 19.0], [-12.29, 1.53, 20.23], [-12.29, 4.59, 20.23], [-11.06, 0.0, 21.46], [-13.52, 3.06, 21.46], [-14.75, 1.53, 22.69], [-14.75, 4.59, 22.69], [-13.45, 6.1, 23.9], [-10.99, 3.04, 23.95], [-12.12, 1.42, 25.13], [-12.26, 4.56, 25.15], [-11.0, 6.02, 26.53], [-13.52, 2.89, 26.18], [-14.42, 1.17, 27.4], [-14.9, 4.27, 27.4], [-11.32, 2.9, 28.97], [-6.53, 5.68, 7.8], [-10.04, 1.29, 7.87], [-9.65, 4.38, 7.88], [-8.7, 6.05, 9.24], [-6.08, 2.95, 9.13], [-7.42, 1.51, 10.41], [-7.32, 4.54, 10.43], [-6.13, 6.11, 11.61], [-8.59, 3.05, 11.65], [-9.83, 1.53, 12.86], [-9.83, 4.59, 12.86], [-8.6, 0.0, 14.09], [-6.15, 3.06, 14.09], [-7.37, 1.53, 15.32], [-7.37, 4.59, 15.32], [-6.15, 0.0, 16.55], [-8.6, 3.06, 16.55], [-9.83, 1.53, 17.77], [-9.83, 4.59, 17.77], [-8.6, 0.0, 19.0], [-6.15, 3.06, 19.0], [-7.37, 1.53, 20.23], [-7.37, 4.59, 20.23], [-6.15, 0.0, 21.46], [-8.6, 3.06, 21.46], [-9.83, 1.53, 22.69], [-9.83, 4.59, 22.69], [-8.66, 6.11, 23.93], [-6.2, 3.06, 23.9], [-7.44, 1.54, 25.12], [-7.49, 4.54, 25.15], [-6.22, 6.1, 26.3], [-8.67, 2.97, 26.48], [-9.79, 1.39, 27.8], [-9.91, 4.39, 27.8], [-6.57, 2.84, 28.72], [-1.62, 5.68, 7.8], [-5.12, 1.29, 7.87], [-4.73, 4.38, 7.88], [-3.78, 6.05, 9.24], [-1.17, 2.95, 9.13], [-2.5, 1.51, 10.41], [-2.41, 4.54, 10.43], [-1.21, 6.11, 11.61], [-3.67, 3.05, 11.65], [-4.92, 1.53, 12.86], [-4.92, 4.59, 12.86], [-3.69, 0.0, 14.09], [-1.23, 3.06, 14.09], [-2.46, 1.53, 15.32], [-2.46, 4.59, 15.32], [-1.23, 0.0, 16.55], [-3.69, 3.06, 16.55], [-4.92, 1.53, 17.77], [-4.92, 4.59, 17.77], [-3.69, 0.0, 19.0], [-1.23, 3.06, 19.0], [-2.46, 1.53, 20.23], [-2.46, 4.59, 20.23], [-1.23, 0.0, 21.46], [-3.69, 3.06, 21.46], [-4.92, 1.53, 22.69], [-4.92, 4.59, 22.69], [-3.69, 0.0, 23.93], [-1.22, 3.06, 23.95], [-2.47, 1.53, 25.17], [-2.51, 4.58, 25.16], [-1.26, 6.09, 26.43], [-3.81, 3.05, 26.32], [-5.02, 1.52, 27.51], [-5.24, 4.45, 27.51], [-0.82, 2.76, 29.09], [-16.36, 5.68, 7.8], [-0.2, 1.29, 7.87], [-19.48, 4.38, 7.88], [-18.53, 6.05, 9.24], [-15.92, 2.95, 9.13], [-17.25, 1.51, 10.41], [-17.16, 4.54, 10.43], [-15.96, 6.11, 11.61], [-18.42, 3.05, 11.65], [0.0, 1.53, 12.86], [0.0, 4.59, 12.86], [-18.44, 0.0, 14.09], [-15.98, 3.06, 14.09], [-17.21, 1.53, 15.32], [-17.21, 4.59, 15.32], [-15.98, 0.0, 16.55], [-18.44, 3.06, 16.55], [-19.67, 1.53, 17.77], [-19.67, 4.59, 17.77], [-18.44, 0.0, 19.0], [-15.98, 3.06, 19.0], [-17.21, 1.53, 20.23], [-17.21, 4.59, 20.23], [-15.98, 0.0, 21.46], [-18.44, 3.06, 21.46], [-19.67, 1.53, 22.69], [-19.67, 4.59, 22.69], [-18.41, 0.0, 23.86], [-15.94, 3.05, 23.94], [-17.18, 1.51, 25.13], [-17.28, 4.56, 25.08], [-16.06, 6.01, 26.41], [-18.55, 3.02, 26.22], [-19.52, 1.42, 27.49], [-0.1, 4.46, 27.56], [-14.93, 2.62, 29.12], [-7.68, 2.84, 52.68], [-3.06, 0.99, 52.54], [-5.74, 4.69, 52.53], [-1.13, 5.89, 50.99], [-4.41, 2.83, 51.01], [-6.06, 1.32, 49.49], [-2.76, 4.34, 49.49], [-7.69, 2.83, 47.8], [-4.41, 5.89, 47.8], [-2.77, 1.3, 46.1], [-6.05, 4.36, 46.1], [-1.14, 5.89, 44.63], [-4.41, 2.83, 44.63], [-6.05, 1.3, 43.15], [-2.77, 4.36, 43.15], [-7.69, 2.83, 41.45], [-4.41, 5.89, 41.45], [-2.77, 1.3, 39.76], [-6.05, 4.36, 39.76], [-1.14, 5.89, 38.28], [-4.41, 2.83, 38.28], [-6.05, 1.3, 36.8], [-2.77, 4.36, 36.8], [-7.69, 2.83, 35.11], [-4.41, 5.89, 35.11], [-2.78, 1.3, 33.49], [-6.05, 4.39, 33.4], [-1.15, 5.84, 32.14], [-4.33, 2.87, 32.0], [-5.94, 1.3, 30.65], [-2.4, 4.12, 30.6], [-4.02, 5.89, 29.21], [-1.12, 2.84, 52.68], [-16.17, 0.99, 52.54], [-18.85, 4.69, 52.53], [-14.24, 5.89, 50.99], [-17.52, 2.83, 51.01], [-19.17, 1.32, 49.49], [-15.87, 4.34, 49.49], [-1.14, 2.83, 47.8], [-17.52, 5.89, 47.8], [-15.88, 1.3, 46.1], [-19.16, 4.36, 46.1], [-14.25, 5.89, 44.63], [-17.52, 2.83, 44.63], [-19.16, 1.3, 43.15], [-15.88, 4.36, 43.15], [-1.14, 2.83, 41.45], [-17.52, 5.89, 41.45], [-15.88, 1.3, 39.76], [-19.16, 4.36, 39.76], [-14.25, 5.89, 38.28], [-17.52, 2.83, 38.28], [-19.16, 1.3, 36.8], [-15.88, 4.36, 36.8], [-1.14, 2.83, 35.11], [-17.52, 5.89, 35.11], [-15.93, 1.34, 33.47], [-19.15, 4.35, 33.53], [-14.34, 5.82, 32.12], [-17.63, 2.81, 32.02], [-19.25, 1.22, 30.69], [-16.06, 4.37, 30.61], [-17.75, 5.84, 28.67], [-14.23, 2.84, 52.68], [-9.62, 0.99, 52.54], [-12.29, 4.69, 52.53], [-7.69, 5.89, 50.99], [-10.96, 2.83, 51.01], [-12.61, 1.32, 49.49], [-9.31, 4.34, 49.49], [-14.25, 2.83, 47.8], [-10.97, 5.89, 47.8], [-9.33, 1.3, 46.1], [-12.61, 4.36, 46.1], [-7.69, 5.89, 44.63], [-10.97, 2.83, 44.63], [-12.61, 1.3, 43.15], [-9.33, 4.36, 43.15], [-14.25, 2.83, 41.45], [-10.97, 5.89, 41.45], [-9.33, 1.3, 39.76], [-12.61, 4.36, 39.76], [-7.69, 5.89, 38.28], [-10.97, 2.83, 38.28], [-12.61, 1.3, 36.8], [-9.33, 4.36, 36.8], [-14.25, 2.83, 35.11], [-10.97, 5.89, 35.11], [-9.42, 1.35, 33.27], [-12.5, 4.29, 33.3], [-7.7, 5.94, 31.9], [-10.8, 2.98, 31.44], [-13.07, 1.37, 30.35], [-8.48, 4.08, 30.06], [-12.78, 5.18, 28.66]], "relaxed_positions_A": [[-11.45, 5.68, 7.8], [-14.95, 1.29, 7.87], [-14.57, 4.38, 7.88], [-13.61, 6.05, 9.24], [-11.0, 2.95, 9.13], [-12.33, 1.51, 10.41], [-12.24, 4.54, 10.43], [-11.04, 6.11, 11.61], [-13.5, 3.05, 11.65], [-14.75, 1.53, 12.86], [-14.75, 4.59, 12.86], [-13.52, 0.0, 14.09], [-11.06, 3.06, 14.09], [-12.29, 1.53, 15.32], [-12.29, 4.59, 15.32], [-11.06, 0.0, 16.55], [-13.52, 3.06, 16.55], [-14.75, 1.53, 17.77], [-14.75, 4.59, 17.77], [-13.52, 0.0, 19.0], [-11.06, 3.06, 19.0], [-12.29, 1.53, 20.23], [-12.29, 4.59, 20.23], [-11.06, 0.0, 21.46], [-13.52, 3.06, 21.46], [-14.75, 1.53, 22.69], [-14.75, 4.59, 22.69], [-13.43, 6.09, 23.9], [-10.99, 3.04, 23.94], [-12.11, 1.42, 25.15], [-12.25, 4.55, 25.17], [-10.96, 6.0, 26.56], [-13.53, 2.88, 26.18], [-14.38, 1.14, 27.4], [-14.95, 4.22, 27.39], [-11.37, 2.85, 28.99], [-6.53, 5.68, 7.8], [-10.04, 1.29, 7.87], [-9.65, 4.38, 7.88], [-8.7, 6.05, 9.24], [-6.08, 2.95, 9.13], [-7.42, 1.51, 10.41], [-7.32, 4.54, 10.43], [-6.13, 6.11, 11.61], [-8.59, 3.05, 11.65], [-9.83, 1.53, 12.86], [-9.83, 4.59, 12.86], [-8.6, 0.0, 14.09], [-6.15, 3.06, 14.09], [-7.37, 1.53, 15.32], [-7.37, 4.59, 15.32], [-6.15, 0.0, 16.55], [-8.6, 3.06, 16.55], [-9.83, 1.53, 17.77], [-9.83, 4.59, 17.77], [-8.6, 0.0, 19.0], [-6.15, 3.06, 19.0], [-7.37, 1.53, 20.23], [-7.37, 4.59, 20.23], [-6.15, 0.0, 21.46], [-8.6, 3.06, 21.46], [-9.83, 1.53, 22.69], [-9.83, 4.59, 22.69], [-8.64, 6.11, 23.92], [-6.2, 3.06, 23.92], [-7.44, 1.54, 25.14], [-7.49, 4.55, 25.18], [-6.2, 6.12, 26.32], [-8.7, 2.96, 26.5], [-9.73, 1.34, 27.85], [-9.94, 4.35, 27.84], [-6.56, 2.88, 28.73], [-1.62, 5.68, 7.8], [-5.12, 1.29, 7.87], [-4.73, 4.38, 7.88], [-3.78, 6.05, 9.24], [-1.17, 2.95, 9.13], [-2.5, 1.51, 10.41], [-2.41, 4.54, 10.43], [-1.21, 6.11, 11.61], [-3.67, 3.05, 11.65], [-4.92, 1.53, 12.86], [-4.92, 4.59, 12.86], [-3.69, 0.0, 14.09], [-1.23, 3.06, 14.09], [-2.46, 1.53, 15.32], [-2.46, 4.59, 15.32], [-1.23, 0.0, 16.55], [-3.69, 3.06, 16.55], [-4.92, 1.53, 17.77], [-4.92, 4.59, 17.77], [-3.69, 0.0, 19.0], [-1.23, 3.06, 19.0], [-2.46, 1.53, 20.23], [-2.46, 4.59, 20.23], [-1.23, 0.0, 21.46], [-3.69, 3.06, 21.46], [-4.92, 1.53, 22.69], [-4.92, 4.59, 22.69], [-3.68, 0.01, 23.92], [-1.23, 3.07, 23.95], [-2.47, 1.54, 25.18], [-2.49, 4.59, 25.17], [-1.22, 6.1, 26.42], [-3.82, 3.06, 26.31], [-5.01, 1.55, 27.51], [-5.2, 4.49, 27.52], [-0.86, 2.72, 29.07], [-16.36, 5.68, 7.8], [-0.2, 1.29, 7.87], [-19.48, 4.38, 7.88], [-18.53, 6.05, 9.24], [-15.92, 2.95, 9.13], [-17.25, 1.51, 10.41], [-17.16, 4.54, 10.43], [-15.96, 6.11, 11.61], [-18.42, 3.05, 11.65], [0.0, 1.53, 12.86], [0.0, 4.59, 12.86], [-18.44, 0.0, 14.09], [-15.98, 3.06, 14.09], [-17.21, 1.53, 15.32], [-17.21, 4.59, 15.32], [-15.98, 0.0, 16.55], [-18.44, 3.06, 16.55], [-19.67, 1.53, 17.77], [-19.67, 4.59, 17.77], [-18.44, 0.0, 19.0], [-15.98, 3.06, 19.0], [-17.21, 1.53, 20.23], [-17.21, 4.59, 20.23], [-15.98, 0.0, 21.46], [-18.44, 3.06, 21.46], [-19.67, 1.53, 22.69], [-19.67, 4.59, 22.69], [-18.4, 0.0, 23.86], [-15.95, 3.06, 23.92], [-17.18, 1.51, 25.12], [-17.27, 4.57, 25.08], [-16.03, 6.01, 26.4], [-18.55, 3.02, 26.2], [-19.48, 1.43, 27.48], [-0.1, 4.46, 27.57], [-14.88, 2.59, 29.13], [-7.72, 2.84, 52.69], [-3.1, 0.99, 52.55], [-5.78, 4.68, 52.55], [-1.17, 5.89, 51.01], [-4.44, 2.82, 51.03], [-6.1, 1.32, 49.5], [-2.8, 4.34, 49.5], [-7.73, 2.83, 47.82], [-4.45, 5.89, 47.82], [-2.81, 1.29, 46.12], [-6.09, 4.36, 46.12], [-1.17, 5.89, 44.64], [-4.45, 2.83, 44.64], [-6.09, 1.29, 43.17], [-2.81, 4.36, 43.17], [-7.73, 2.83, 41.47], [-4.45, 5.89, 41.47], [-2.81, 1.29, 39.77], [-6.09, 4.36, 39.77], [-1.17, 5.89, 38.3], [-4.45, 2.83, 38.3], [-6.09, 1.29, 36.82], [-2.81, 4.36, 36.82], [-7.73, 2.83, 35.12], [-4.45, 5.89, 35.12], [-2.83, 1.3, 33.5], [-6.09, 4.38, 33.41], [-1.18, 5.82, 32.19], [-4.35, 2.9, 31.99], [-5.94, 1.29, 30.65], [-2.39, 4.11, 30.62], [-3.95, 5.93, 29.21], [-1.16, 2.84, 52.69], [-16.21, 0.99, 52.55], [-18.89, 4.68, 52.55], [-14.28, 5.89, 51.01], [-17.55, 2.82, 51.03], [-19.21, 1.32, 49.5], [-15.91, 4.34, 49.5], [-1.17, 2.83, 47.82], [-17.56, 5.89, 47.82], [-15.92, 1.29, 46.12], [-19.2, 4.36, 46.12], [-14.28, 5.89, 44.64], [-17.56, 2.83, 44.64], [-19.2, 1.29, 43.17], [-15.92, 4.36, 43.17], [-1.17, 2.83, 41.47], [-17.56, 5.89, 41.47], [-15.92, 1.29, 39.77], [-19.2, 4.36, 39.77], [-14.28, 5.89, 38.3], [-17.56, 2.83, 38.3], [-19.2, 1.29, 36.82], [-15.92, 4.36, 36.82], [-1.17, 2.83, 35.12], [-17.56, 5.89, 35.12], [-15.97, 1.34, 33.49], [-19.17, 4.33, 33.55], [-14.37, 5.81, 32.19], [-17.67, 2.8, 32.01], [-19.3, 1.18, 30.71], [-16.03, 4.34, 30.62], [-17.75, 5.82, 28.72], [-14.27, 2.84, 52.69], [-9.65, 0.99, 52.55], [-12.33, 4.68, 52.55], [-7.72, 5.89, 51.01], [-11.0, 2.82, 51.03], [-12.65, 1.32, 49.5], [-9.35, 4.34, 49.5], [-14.28, 2.83, 47.82], [-11.01, 5.89, 47.82], [-9.37, 1.29, 46.12], [-12.64, 4.36, 46.12], [-7.73, 5.89, 44.64], [-11.01, 2.83, 44.64], [-12.64, 1.29, 43.17], [-9.37, 4.36, 43.17], [-14.28, 2.83, 41.47], [-11.01, 5.89, 41.47], [-9.37, 1.29, 39.77], [-12.64, 4.36, 39.77], [-7.73, 5.89, 38.3], [-11.01, 2.83, 38.3], [-12.64, 1.29, 36.82], [-9.37, 4.36, 36.82], [-14.28, 2.83, 35.12], [-11.01, 5.89, 35.12], [-9.47, 1.38, 33.28], [-12.51, 4.26, 33.31], [-7.7, 5.99, 31.94], [-10.75, 3.07, 31.39], [-13.07, 1.32, 30.43], [-8.41, 4.11, 30.09], [-12.86, 5.08, 28.78]], "largest_force_eV_per_A": 0.028}, "notes_on_the_results": {"warnings": ["PtS's bare levels, and so the dipole, are those of its partly filled plane, and may be far from a real surface's. So may the line-up, where the crystals hardly bond.", "InGaSb₂'s bare levels, and so the dipole, are those of its partly filled plane, and may be far from a real surface's. So may the line-up, where the crystals hardly bond.", "r²SCAN inverts InGaSb₂'s bands, at least with spin–orbit coupling, so its shifts are those of its p and s levels at Γ, which were told apart once beforehand. Its edges are less sure for that.", "The joined cell has rearranged, moving an atom of Pt in PtS by 1.2 Å and an atom of In in InGaSb₂ by 2.0 Å, and another search could end elsewhere.", "The crystals have begun to react or mix, and the values include that. These atoms have lost at least half of their shortest bonds to their own crystal, and are bonded to the other: 1 In of InGaSb₂ (from Sb to S).", "Alone, the slab of PtS has rearranged, moving an atom of Pt by 1.3 Å. Its bare levels are that slab's, and the work is measured against it.", "Alone, the slab of InGaSb₂ has rearranged, moving an atom of In by 1.3 Å. Its bare levels are that slab's, and the work is measured against it."]}, "run_times": ["structure search with the learned potential PET-MAD and D3 (240 atoms): 625 s on 16 vCPUs (AMD EPYC).", "r²SCAN+rVV10 potentials and edges of a bulk crystal in our DFT code, 2 runs (4 atoms): 4 to 8 s each on 16 vCPUs (AMD EPYC, Intel Xeon).", "HSE06 band edges of a bulk crystal in our DFT code, 2 runs (4 atoms): 6 to 8 s each on 16 vCPUs (AMD EPYC, Intel Xeon).", "r²SCAN+rVV10 relaxation of a slab in our DFT code, 2 runs (240 atoms): 1,585 to 1,893 s each on 60 vCPUs (Intel Xeon).", "r²SCAN+rVV10 single point of a slab in our DFT code, 2 runs (240 atoms): 309 to 372 s each on 60 vCPUs (AMD EPYC, Intel Xeon).", "r²SCAN+rVV10 relaxation of a slab in our DFT code, 3 runs (96 to 144 atoms): 240 to 417 s each on 16 vCPUs (AMD EPYC, Intel Xeon).", "r²SCAN+rVV10 single point of a slab in our DFT code, 3 runs (96 to 144 atoms): 109 to 172 s each on 16 vCPUs (AMD EPYC)."]}